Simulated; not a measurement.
{"formula": "P2Se3", "space_group": "P2_1/c", "property": "infrared spectrum", "method": {"name": "r²SCAN+rVV10, from the harmonic vibrations at Γ and the Born charges, with the response to a field in r²SCAN", "program": "dft", "known_error": "In our tests of r²SCAN on 200 measured infrared and Raman lines of 41 crystals, half of the frequencies were within 1.6% and nine in ten within 7%, soft ones worst, but no intensity was compared with a measurement."}, "notes": ["By symmetry, the optical modes are 15Ag + 15Bg, seen in Raman spectra alone; and 14Au + 13Bu, seen in infrared spectra alone.", "Only a few kinds of bond are examined in naming a mode's motion, so it may also stretch others.", "The lines are at their harmonic, transverse frequencies. Stability away from Γ wasn't calculated. Intensities are areas, averaged over directions and for a mole of the formula as it's written. A relative one has the largest as 100, and is null where symmetry forbids the line. Brackets give the direction of the field that is absorbed. Only the main shares of the kinetic energy are given.", "The remaining notes are on the crystal's structure and ground state.", "The gap in r²SCAN+rVV10 is typically 20 to 30% too narrow, by our tests."], "caution": "Some of these results are doubtful; see the notes after them.", "values": {"infrared_active_lines": 27, "strongest_line_cm-1": 297, "its_intensity_km_per_mol": 185, "total_intensity_km_per_mol": 581, "highest_polar_longitudinal_frequency_cm-1": 397, "lines": [{"frequency_cm-1": 17, "symmetry": "Ag", "relative_intensity": null, "raman_active": true, "kinetic_energy": "Se 80%, P 20%"}, {"frequency_cm-1": 32, "symmetry": "Ag", "relative_intensity": null, "raman_active": true, "kinetic_energy": "Se 79%, P 21%"}, {"frequency_cm-1": 42, "symmetry": "Bu (⊥ b)", "relative_intensity": 0, "raman_active": false, "kinetic_energy": "Se 86%"}, {"frequency_cm-1": 54, "symmetry": "Au (∥ b)", "relative_intensity": 0, "raman_active": false, "kinetic_energy": "Se 90%"}, {"frequency_cm-1": 55, "symmetry": "Bg", "relative_intensity": null, "raman_active": true, "kinetic_energy": "Se 90%"}, {"frequency_cm-1": 56, "symmetry": "Ag", "relative_intensity": null, "raman_active": true, "kinetic_energy": "Se 84%, P 16%"}, {"frequency_cm-1": 58, "symmetry": "Bu (⊥ b)", "relative_intensity": 0, "raman_active": false, "kinetic_energy": "Se 79%, P 21%"}, {"frequency_cm-1": 58, "symmetry": "Bg", "relative_intensity": null, "raman_active": true, "kinetic_energy": "Se 80%, P 20%"}, {"frequency_cm-1": 61, "symmetry": "Ag", "relative_intensity": null, "raman_active": true, "kinetic_energy": "Se 81%, P 19%"}, {"frequency_cm-1": 87, "symmetry": "Bg", "relative_intensity": null, "raman_active": true, "kinetic_energy": "Se 87%"}, {"frequency_cm-1": 89, "symmetry": "Au (∥ b)", "relative_intensity": 0, "raman_active": false, "kinetic_energy": "Se 83%, P 17%"}, {"frequency_cm-1": 94, "symmetry": "Au (∥ b)", "relative_intensity": 0, "raman_active": false, "kinetic_energy": "Se 78%, P 22%"}, {"frequency_cm-1": 96, "symmetry": "Ag", "relative_intensity": null, "raman_active": true, "kinetic_energy": "Se 87%"}, {"frequency_cm-1": 96, "symmetry": "Bg", "relative_intensity": null, "raman_active": true, "kinetic_energy": "Se 81%, P 19%"}, {"frequency_cm-1": 98, "symmetry": "Bg", "relative_intensity": null, "raman_active": true, "kinetic_energy": "Se 86%"}, {"frequency_cm-1": 98, "symmetry": "Bu (⊥ b)", "relative_intensity": 7, "raman_active": false, "kinetic_energy": "Se 88%"}, {"frequency_cm-1": 99, "symmetry": "Au (∥ b)", "relative_intensity": 0, "raman_active": false, "kinetic_energy": "Se 93%"}, {"frequency_cm-1": 115, "symmetry": "Ag", "relative_intensity": null, "raman_active": true, "kinetic_energy": "Se 91%"}, {"frequency_cm-1": 120, "symmetry": "Bu (⊥ b)", "relative_intensity": 1, "raman_active": false, "kinetic_energy": "Se 90%"}, {"frequency_cm-1": 121, "symmetry": "Au (∥ b)", "relative_intensity": 1, "raman_active": false, "kinetic_energy": "Se 92%"}, {"frequency_cm-1": 122, "symmetry": "Bg", "relative_intensity": null, "raman_active": true, "kinetic_energy": "Se 95%"}, {"frequency_cm-1": 127, "symmetry": "Bu (⊥ b)", "relative_intensity": 6, "raman_active": false, "kinetic_energy": "Se 95%"}, {"frequency_cm-1": 128, "symmetry": "Ag", "relative_intensity": null, "raman_active": true, "kinetic_energy": "Se 95%"}, {"frequency_cm-1": 130, "symmetry": "Au (∥ b)", "relative_intensity": 0, "raman_active": false, "kinetic_energy": "Se 83%, P 17%"}, {"frequency_cm-1": 131, "symmetry": "Bg", "relative_intensity": null, "raman_active": true, "kinetic_energy": "Se 82%, P 18%"}, {"frequency_cm-1": 151, "symmetry": "Bg", "relative_intensity": null, "raman_active": true, "kinetic_energy": "Se 84%, P 16%"}, {"frequency_cm-1": 152, "symmetry": "Au (∥ b)", "relative_intensity": 0, "raman_active": false, "kinetic_energy": "Se 85%, P 15%"}, {"frequency_cm-1": 165, "symmetry": "Au (∥ b)", "relative_intensity": 0, "raman_active": false, "kinetic_energy": "Se 81%, P 19%"}, {"frequency_cm-1": 174, "symmetry": "Bu (⊥ b)", "relative_intensity": 2, "raman_active": false, "kinetic_energy": "Se 86%"}, {"frequency_cm-1": 174, "symmetry": "Ag", "relative_intensity": null, "raman_active": true, "kinetic_energy": "Se 85%"}, {"frequency_cm-1": 174, "symmetry": "Bg", "relative_intensity": null, "raman_active": true, "kinetic_energy": "Se 82%, P 18%"}, {"frequency_cm-1": 178, "symmetry": "Bu (⊥ b)", "relative_intensity": 0, "raman_active": false, "kinetic_energy": "Se 85%"}, {"frequency_cm-1": 184, "symmetry": "Ag", "relative_intensity": null, "raman_active": true, "kinetic_energy": "Se 85%"}, {"frequency_cm-1": 274, "symmetry": "Au (∥ b)", "relative_intensity": 0, "raman_active": false, "kinetic_energy": "P 74%, Se 26%", "motion": "stretches P–Se"}, {"frequency_cm-1": 277, "symmetry": "Bg", "relative_intensity": null, "raman_active": true, "kinetic_energy": "P 75%, Se 25%", "motion": "stretches P–Se"}, {"frequency_cm-1": 297, "symmetry": "Bu (⊥ b)", "relative_intensity": 100, "raman_active": false, "kinetic_energy": "P 82%, Se 18%", "motion": "stretches P–Se"}, {"frequency_cm-1": 299, "symmetry": "Ag", "relative_intensity": null, "raman_active": true, "kinetic_energy": "P 81%, Se 19%", "motion": "stretches P–Se"}, {"frequency_cm-1": 305, "symmetry": "Ag", "relative_intensity": null, "raman_active": true, "kinetic_energy": "P 74%, Se 26%", "motion": "stretches P–Se"}, {"frequency_cm-1": 306, "symmetry": "Bu (⊥ b)", "relative_intensity": 98, "raman_active": false, "kinetic_energy": "P 73%, Se 27%", "motion": "stretches P–Se"}, {"frequency_cm-1": 315, "symmetry": "Bu (⊥ b)", "relative_intensity": 68, "raman_active": false, "kinetic_energy": "P 74%, Se 26%", "motion": "stretches P–Se"}, {"frequency_cm-1": 316, "symmetry": "Ag", "relative_intensity": null, "raman_active": true, "kinetic_energy": "P 74%, Se 26%", "motion": "stretches P–Se"}, {"frequency_cm-1": 319, "symmetry": "Bg", "relative_intensity": null, "raman_active": true, "kinetic_energy": "P 74%, Se 26%", "motion": "stretches P–Se"}, {"frequency_cm-1": 320, "symmetry": "Au (∥ b)", "relative_intensity": 0, "raman_active": false, "kinetic_energy": "P 73%, Se 27%", "motion": "stretches P–Se"}, {"frequency_cm-1": 337, "symmetry": "Au (∥ b)", "relative_intensity": 0, "raman_active": false, "kinetic_energy": "P 82%, Se 18%", "motion": "stretches P–Se"}, {"frequency_cm-1": 339, "symmetry": "Ag", "relative_intensity": null, "raman_active": true, "kinetic_energy": "P 76%, Se 24%", "motion": "stretches P–Se"}, {"frequency_cm-1": 339, "symmetry": "Bu (⊥ b)", "relative_intensity": 12, "raman_active": false, "kinetic_energy": "P 76%, Se 24%", "motion": "stretches P–Se"}, {"frequency_cm-1": 340, "symmetry": "Bg", "relative_intensity": null, "raman_active": true, "kinetic_energy": "P 80%, Se 20%", "motion": "stretches P–Se"}, {"frequency_cm-1": 345, "symmetry": "Au (∥ b)", "relative_intensity": 0, "raman_active": false, "kinetic_energy": "P 82%, Se 18%", "motion": "stretches P–Se"}, {"frequency_cm-1": 347, "symmetry": "Bg", "relative_intensity": null, "raman_active": true, "kinetic_energy": "P 83%, Se 17%", "motion": "stretches P–Se"}, {"frequency_cm-1": 355, "symmetry": "Au (∥ b)", "relative_intensity": 0, "raman_active": false, "kinetic_energy": "P 76%, Se 24%", "motion": "stretches P–Se"}, {"frequency_cm-1": 358, "symmetry": "Bg", "relative_intensity": null, "raman_active": true, "kinetic_energy": "P 78%, Se 22%", "motion": "stretches P–Se"}, {"frequency_cm-1": 371, "symmetry": "Ag", "relative_intensity": null, "raman_active": true, "kinetic_energy": "P 83%, Se 17%", "motion": "stretches P–Se"}, {"frequency_cm-1": 375, "symmetry": "Bu (⊥ b)", "relative_intensity": 1, "raman_active": false, "kinetic_energy": "P 84%, Se 16%", "motion": "stretches P–Se"}, {"frequency_cm-1": 388, "symmetry": "Bu (⊥ b)", "relative_intensity": 4, "raman_active": false, "kinetic_energy": "P 79%, Se 21%", "motion": "stretches P–Se"}, {"frequency_cm-1": 391, "symmetry": "Ag", "relative_intensity": null, "raman_active": true, "kinetic_energy": "P 79%, Se 21%", "motion": "stretches P–Se"}, {"frequency_cm-1": 395, "symmetry": "Au (∥ b)", "relative_intensity": 11, "raman_active": false, "kinetic_energy": "P 77%, Se 23%", "motion": "stretches P–Se"}, {"frequency_cm-1": 398, "symmetry": "Bg", "relative_intensity": null, "raman_active": true, "kinetic_energy": "P 78%, Se 22%", "motion": "stretches P–Se"}]}, "structure": {"cell": {"a": 4.422, "b": 9.961, "c": 12.255, "beta": 110.57}, "sites": [["P", "4e", 0.0948, 0.1793, 0.4884], ["P", "4e", 0.3672, 0.2015, 0.7689], ["Se", "4e", 0.1653, 0.6272, 0.5941], ["Se", "4e", 0.2782, 0.0997, 0.3477], ["Se", "4e", 0.5197, 0.2065, 0.1239]], "relaxed_in": "r²SCAN+rVV10", "starting_structure": "a guess, made by putting other elements into another crystal's structure, and relaxing or resizing it with learned potentials"}, "ground_state": {"method": "r²SCAN+rVV10", "program": "dft", "energy_above_hull_meV_per_atom": 0, "magnetic_order": "none"}, "notes_on_the_results": {"notes": ["The second strongest line, at 306 cm⁻¹, is 98% as strong as the strongest, so a small error could make them change places.", "The Born charges, as means over directions and each element's atoms, are 1.32 for P and −0.88 for Se. A line's dipole needn't follow from the mean Born charges, since their principal values run from 0.28 to 2.12 for P and from −1.61 to −0.08 for Se.", "The lowest vibration at Γ, at 17 cm⁻¹, is too near zero to tell whether the crystal would distort.", "The remaining notes are on the crystal's structure and ground state.", "Only estimates put some other structures of this formula higher, so one may still be lower. They rest on stored DFT results in the DFT code's r²SCAN and the DFT code's r²SCAN+rVV10, shifted by a fit to the scale of the DFT code's r²SCAN+rVV10. Only the shift depends on structures that a learned potential relaxed."]}, "run_times": {"this_property": ["r²SCAN+rVV10 finite-difference Γ-point phonons with their ground state (20 atoms, 36 k-points): 6.2 min on 16 vCPUs (Intel Xeon).", "r²SCAN DFPT permittivity and Born charges with their ground state (20 atoms, 36 k-points, further k-points of its own for the field's response): 2.4 min on 16 vCPUs (Intel Xeon).", "Together these used 2.3 vCPU-hours."]}}